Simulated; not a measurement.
{"formula": "Ag2RhGa", "space_group": "P4/mmm", "property": "Bader charges", "method": {"name": "r²SCAN, with Bader's analysis of the density", "program": "our DFT code", "known_error": "In our tests on over 100 crystals, our DFT code's and VASP's mean charges of an element differed by 0.01 e in the median, and by about 0.3 e at most, in perchlorates, where our DFT code's match a calculation with all the electrons."}, "notes": ["A Bader charge is not an oxidation state: in a salt it's usually smaller, and in an alloy it also counts how the atoms share the space.", "Our own script averages the atoms' charges, and gives any maximum of the density on a bond between two like atoms of a non-metal or metalloid to those atoms.", "Electrons between the atoms, as in an electride, count as an atom's unless the density has a maximum there."], "values": {"mean_charges_e": {"Ag": -0.04, "Rh": -0.4, "Ga": 0.48}, "mean_basin_volumes_Å3": {"Ag": 15.7, "Rh": 17.4, "Ga": 13.3}}, "structure": {"cell": {"a": 3.797, "c": 4.308}, "sites": [["Ag", "2e", 0, 0.5, 0.5], ["Rh", "1a", 0, 0, 0], ["Ga", "1c", 0.5, 0.5, 0]], "relaxed_in": "r²SCAN", "starting_structure": "a guess, made by putting other elements into a known structure and scaling its cell"}, "ground_state": {"method": "r²SCAN", "program": "our DFT code", "energy_above_hull_meV_per_atom": 231, "magnetic_order": "none"}, "repeats": [{"of": "Bader's analysis", "report": ["The program critic2 divided VASP's r²SCAN density of our DFT code's structure among the atoms by Bader's method.", "Bader charges, in e, as each element's mean: Ag −0.04, Rh −0.39 and Ga +0.47."]}], "run_times": {"this_property": ["Our DFT code, r²SCAN single point with Bader charges (4 atoms, 3,380 k-points): 18 s on 4 vCPUs (AMD EPYC)."]}}